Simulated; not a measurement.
{"series": "Ar in place of Mo at the dislocations of Mo", "what_changes": "the dislocation", "about": "These values are gathered from the members' own records, and the series may have further members that aren't given here. A pair of members is compared in the methods that have both. The methods disagree on it if two put it in opposite orders, each by more than any stated margin, and it's otherwise too close to tell if one is within that margin. Signs are counted likewise. A percentage is null where the mean size is within the margin. Agreement between methods doesn't show that they're right.", "quantities": [{"quantity": "the binding energy at the best place found, in eV (positive for attraction)", "methods_and_checks": ["Plane-wave PAW DFT, on periodic arrays of dislocations 1 to 4 nm apart. PBEsol relaxed the structures, or RPBE those of Fe, Co and Ni, and the other methods are single points. This kind of calculation narrowly missed its check against measurements. r²SCAN gave 9 of 13 bindings within a factor of 1.5 (median error 18%), while H in Al, N in Fe, O in Ta and Ag in Al were 36 to 70% too weak. Differences between like cases had 13 of 16 signs right, but a median error of 53%, where 50% was allowed. That covers only the hosts Al, Fe, Ni, Cu, Ag, Ta and W."], "members": [{"member": "1/2⟨111⟩ edge dislocation", "PBEsol": 2.01, "r²SCAN": 2.44, "RPBE": 2.21}, {"member": "1/2⟨111⟩ screw dislocation", "PBEsol": 1.23, "r²SCAN": 1.61, "RPBE": 1.37}, {"member": "1/2⟨111⟩ 71° mixed dislocation", "PBEsol": 1.81, "r²SCAN": 2.27, "RPBE": 2.05}, {"member": "⟨100⟩ edge dislocation", "PBEsol": 3.05, "r²SCAN": 3.61, "RPBE": 3.3}], "agreement": {"margin": 0.03, "all methods": {"on_each_member's_sign": {"agree": 4, "disagree": 0}, "on_each_pair's_order": {"agree": 6, "disagree": 0}}, "r²SCAN against PBEsol": {"on_each_member's_sign": {"agree": 4, "disagree": 0}, "on_each_pair's_order": {"agree": 6, "disagree": 0}, "mean_difference": 0.458, "mean_absolute_difference_as_percent_of_the_mean_size": 22.6, "mean_absolute_difference_in_changes_between_members_as_percent_of_their_mean_size": 10.1}, "RPBE against PBEsol": {"on_each_member's_sign": {"agree": 4, "disagree": 0}, "on_each_pair's_order": {"agree": 6, "disagree": 0}, "mean_difference": 0.208, "mean_absolute_difference_as_percent_of_the_mean_size": 10.2, "mean_absolute_difference_in_changes_between_members_as_percent_of_their_mean_size": 6.5}}}]}